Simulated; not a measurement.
{"step": "chain-C6* → 2 CCC*", "abbreviations": {"chain-C6": "a chain of bare carbon atoms, C6"}, "face": "δ-Ni₂Si(100)", "method": "r²SCAN+rVV10 single points in two plane-wave PAW programs, our DFT code and VASP 6.6.1 (at 600 eV, mostly on its GW or hard potentials, with real-space projectors and from a rough start in RPBE), on a saddle and the minima on its two sides, as rev-vdW-DF2 made them from a learned potential's path. They share the slab of 72 atoms, the k-mesh and the smearing. Both values are without spin, so that they can be compared. rev-vdW-DF2 found no moment at the saddle, though r²SCAN may have a lower, magnetic state. The minima needn't be the lowest states of the reactants and products, and a star marks what is adsorbed. This tests the programs, and says nothing of the functional's own error.", "bonded": {"before": "C to 2 Ni and 1 Si; C to 1 Ni and 1 Si (×2); C to 1 Ni (×2)", "top": "C to 2 Ni and 1 Si (×2); C to 1 Ni and 1 Si (×2); C to 2 Ni; C to 1 Ni", "after": "C to 2 Ni and 1 Si (×2); C to 1 Ni and 1 Si (×2); C to 2 Ni; C to 1 Ni"}, "top_above_the_minimum_before_it_eV": {"our DFT code": 0.791, "VASP": 0.798, "difference": "0.007 eV, 0.9% of their mean size"}, "top_above_the_minimum_after_it_eV": {"our DFT code": 0.845, "VASP": 0.846, "difference": "0.001 eV, 0.1% of their mean size"}, "run_times": ["r²SCAN+rVV10 single point on a slab in our DFT code, with a search for lower electronic states, 3 runs (78 atoms): 137 to 288 s each on 16 vCPUs (AMD EPYC, Intel Xeon)."]}